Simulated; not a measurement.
{"series": "Pairs of C on a site of Al with a defect on a site of Al in α-Al2O3, at the charge -2", "what_changes": "the partner", "about": "These values are gathered from the members' own records, and the series may have further members that aren't given here. A pair of members is compared in the methods that have both. The methods disagree on it if two put it in opposite orders, each by more than any stated margin, and it's otherwise too close to tell if one is within that margin. Signs are counted likewise. A percentage is null where the mean size is within the margin. Agreement between methods doesn't show that they're right.", "quantities": [{"quantity": "the relaxation volume with the Fermi level tied to the valence band's edge, in Å³", "methods_and_checks": ["Plane-wave PAW DFT, from supercells' stresses, with each method on its own lattice. Against measurements, and as a share of their mean size, HSE06 missed the volumes of 12 dopants in Si, Ge, GaAs and diamond by 20% on average, the pressure shifts of 16 levels in Si, Ge, GaAs and InP by 19%, and the traceless dipoles of 6 defects in Si and diamond by 26%, with every clear sign right. Most of those levels' shifts are largely the band's own. No other host was checked, and so no oxide or nitride."], "members": [{"member": "Ca on a site of Al", "HSE06": 17.1, "DD-r²SCAN": 16.8, "r²SCAN": 16.7}, {"member": "a vacancy of Al", "HSE06": 6.5, "DD-r²SCAN": 5.8, "r²SCAN": 5.9, "HSEsol": 5.4}], "agreement": {"margin": 0.7, "all methods": {"on_each_member's_sign": {"agree": 2, "disagree": 0}, "on_each_pair's_order": {"agree": 1, "disagree": 0}}, "DD-r²SCAN against HSE06": {"on_each_member's_sign": {"agree": 2, "disagree": 0}, "on_each_pair's_order": {"agree": 1, "disagree": 0}, "mean_difference": -0.5, "mean_absolute_difference_as_percent_of_the_mean_size": 4.2, "mean_absolute_difference_in_changes_between_members_as_percent_of_their_mean_size": 3.8}, "r²SCAN against HSE06": {"on_each_member's_sign": {"agree": 2, "disagree": 0}, "on_each_pair's_order": {"agree": 1, "disagree": 0}, "mean_difference": -0.5, "mean_absolute_difference_as_percent_of_the_mean_size": 4.2, "mean_absolute_difference_in_changes_between_members_as_percent_of_their_mean_size": 1.9}}}]}